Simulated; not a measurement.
{"series": "Reactions of Al(CH3CH(CH3)O)(CH3)2, by its Al–CH3, at models of a dielectric's sites", "what_changes": "the site", "about": "These values are gathered from the members' own records, and the series may have further members that aren't given here. A pair of members is compared in the methods that have both. The methods disagree on it if two put it in opposite orders, each by more than any stated margin, and it's otherwise too close to tell if one is within that margin. Signs are counted likewise. A percentage is null where the mean size is within the margin. Agreement between methods doesn't show that they're right.", "quantities": [{"quantity": "the reaction's enthalpy at 298 K, in kJ/mol", "methods_and_checks": ["Single points in def2-TZVPD in PySCF, on ωB97X-D3(BJ) structures (or in a few cases ωB97X-V's) that the learned potential OrbMol-v2 proposed, with harmonic thermal terms. Each is one reaction of free molecules in the gas, which was listed by rule, and the pair may react faster in another way. Against measurements on small molecules, ωB97M-V missed three of our five marks. Its reaction enthalpies are off by 7 kJ/mol on average (8%) in 27 cases with no transition metal, which passed, and by 20 (24%) in 14 with one, which missed. Its 16 rates of abstraction are off threefold on average, which passed. Its 12 other rates are off twentyfold, and their changes between like cases by 106%, which missed. The worst are its only two of transition metals: Ti(NMe2)4 with NH3 is ten million times too slow, for no known reason, and Fe(CO)4 with H2, which changes spin, 20,000 times too fast. Its 20 activation energies are off by 7 kJ/mol (42%), which missed. In that order CCSD(T), which lacks that Ti case, is off by 6%, 16%, elevenfold, eightfold and 21%. Four more cases have no calculated rate. Nearly all the rates are of silanes and germanes, and none is of Mo, W, Ru, Rh or Ir, nor of an exchange between centres, a silylation, an addition to an oxo or a transfer of O. The second reactant is a small molecule that stands for one site of a surface, and its other groups only cap the bonds that would go on into the solid. It's free in the gas, so it lacks the solid's stiffness, crowding and neighbouring sites, and a cap that bends round and binds can set a value or a trend. Each molecule is taken as a monomer, though some dimerise, as many of Al's do. No site's model was checked against a measurement on a surface. So a small difference between two sites may be chance."], "members": [{"member": "a carbosilane ring of two Si (a low-k SiOCH, as cyclo[CH2SiH2CH2SiH2]), at its Si–C: Al(CH3CH(CH3)O)(CH3)2 + cyclo[CH2SiH2CH2SiH2] → Al(CH2SiH2CH2SiH2CH3)(CH3CH(CH3)O)(CH3)", "note": "In the product the new group has bent back and binds the metal again (Al–H 2.02 Å, order 0.18), which lowers its enthalpy and entropy. A surface may not allow that, unless it's by a neighbouring group of the site itself.", "ωB97M-V": -116.4, "PW6B95-D3(BJ)": -113.9, "PBE0-D3(BJ)": -120.0, "r²SCAN-D4": -118.9}, {"member": "a chloride (silica, as SiCl(OSiH3)3), at its Si–Cl: Al(CH3CH(CH3)O)(CH3)2 + SiCl(OSiH3)3 → Al(CH3CH(CH3)O)(CH3)Cl + Si(CH3)(OSiH3)3", "note": "The pair has a bound form at -187 kJ/mol in ωB97M-V, far under both the free reactants and the products. Unless only a cap holds that, the molecule may stay on the site instead, or react in another way.", "ωB97M-V": -76.0, "PW6B95-D3(BJ)": -79.5, "PBE0-D3(BJ)": -76.6, "r²SCAN-D4": -75.7}, {"member": "a fluoride (silica, as SiF(OSiH3)3), at its Si–F: Al(CH3CH(CH3)O)(CH3)2 + SiF(OSiH3)3 → Al(CH3CH(CH3)O)(CH3)F + Si(CH3)(OSiH3)3", "note": "Its own record has doubts.", "ωB97M-V": -48.2, "PW6B95-D3(BJ)": -49.9, "PBE0-D3(BJ)": -48.8, "r²SCAN-D4": -47.5}, {"member": "a geminal silanol (silica, as Si(OH)2(OSiH3)2), at its H–OSi(OH)(OSiH3)2: Al(CH3CH(CH3)O)(CH3)2 + Si(OH)2(OSiH3)2 → Al(OSi(OH)(OSiH3)2)(CH3CH(CH3)O)(CH3) + CH4", "note": "In the product the new group has bent back and binds the metal again (Al–O 2.04 Å, order 0.43), which lowers its enthalpy and entropy. A surface may not allow that, unless it's by a neighbouring group of the site itself. Its own record has other doubts.", "ωB97M-V": -183.8, "PW6B95-D3(BJ)": -192.9, "PBE0-D3(BJ)": -180.5, "r²SCAN-D4": -188.0}, {"member": "a hydride (silica, as SiH(OSiH3)3), at its H–Si(OSiH3)3: Al(CH3CH(CH3)O)(CH3)2 + SiH(OSiH3)3 → Al(Si(OSiH3)3)(CH3CH(CH3)O)(CH3) + CH4", "ωB97M-V": 11.5, "PW6B95-D3(BJ)": -2.5, "PBE0-D3(BJ)": -4.1, "r²SCAN-D4": 4.5}, {"member": "a hydride (silica, as SiH(OSiH3)3), at its Si–H: Al(CH3CH(CH3)O)(CH3)2 + SiH(OSiH3)3 → AlH(CH3CH(CH3)O)(CH3) + Si(CH3)(OSiH3)3", "ωB97M-V": -14.7, "PW6B95-D3(BJ)": -13.6, "PBE0-D3(BJ)": -14.6, "r²SCAN-D4": -13.9}, {"member": "a hydride on nitride (silicon nitride, as SiH(NH2)3), at its Si–H: Al(CH3CH(CH3)O)(CH3)2 + SiH(NH2)3 → AlH(CH3CH(CH3)O)(CH3) + Si(CH3)(NH2)3", "note": "The pair has a bound form at -124 kJ/mol in ωB97M-V, far under both the free reactants and the products. Unless only a cap holds that, the molecule may stay on the site instead, or react in another way.", "ωB97M-V": -4.1, "PW6B95-D3(BJ)": -2.2, "PBE0-D3(BJ)": -3.7, "r²SCAN-D4": -2.8}, {"member": "a hydroperoxide (silica, as Si(OOH)(OSiH3)3), at its H–OOSi(OSiH3)3: Al(CH3CH(CH3)O)(CH3)2 + Si(OOH)(OSiH3)3 → Al(OOSi(OSiH3)3)(CH3CH(CH3)O)(CH3) + CH4", "note": "In the product the new group has bent back and binds the metal again (Al–O 1.96 Å, order 0.49), which lowers its enthalpy and entropy. A surface may not allow that, unless it's by a neighbouring group of the site itself. Its own record has other doubts.", "ωB97M-V": -193.1, "PW6B95-D3(BJ)": -201.6, "PBE0-D3(BJ)": -185.9, "r²SCAN-D4": -195.9}, {"member": "a lone silanol (silica, as Si(OH)(OSiH3)3), at its H–OSi(OSiH3)3: Al(CH3CH(CH3)O)(CH3)2 + Si(OH)(OSiH3)3 → Al(OSi(OSiH3)3)(CH3CH(CH3)O)(CH3) + CH4", "note": "In the product the new group has bent back and binds the metal again (Al–H 2.09 Å, order 0.19), which lowers its enthalpy and entropy. A surface may not allow that, unless it's by a neighbouring group of the site itself. Its own record has other doubts.", "ωB97M-V": -181.2, "PW6B95-D3(BJ)": -191.7, "PBE0-D3(BJ)": -177.0, "r²SCAN-D4": -185.5}, {"member": "a lone silanol (silica, as Si(OH)(OSiH3)3), at its Si–OH: Al(CH3CH(CH3)O)(CH3)2 + Si(OH)(OSiH3)3 → Al(CH3CH(CH3)O)(CH3)(OH) + Si(CH3)(OSiH3)3", "ωB97M-V": -34.6, "PW6B95-D3(BJ)": -37.7, "PBE0-D3(BJ)": -35.1, "r²SCAN-D4": -34.1}, {"member": "a lone silanol, in its smallest model (silica, as SiH3OH), at its H–OSiH3: Al(CH3CH(CH3)O)(CH3)2 + SiH3OH → Al(CH3CH(CH3)O)(OSiH3)(CH3) + CH4", "note": "Its own record has doubts.", "ωB97M-V": -166.8, "PW6B95-D3(BJ)": -172.2, "PBE0-D3(BJ)": -162.2, "r²SCAN-D4": -170.6}, {"member": "a methoxy group (silica, as Si(OCH3)(OSiH3)3), at its C–OSi(OSiH3)3: Al(CH3CH(CH3)O)(CH3)2 + Si(OCH3)(OSiH3)3 → Al(OSi(OSiH3)3)(CH3CH(CH3)O)(CH3) + C2H6", "note": "In the product the new group has bent back and binds the metal again (Al–H 2.09 Å, order 0.19), which lowers its enthalpy and entropy. A surface may not allow that, unless it's by a neighbouring group of the site itself.", "ωB97M-V": -222.0, "PW6B95-D3(BJ)": -230.1, "PBE0-D3(BJ)": -219.7, "r²SCAN-D4": -225.1}, {"member": "a methoxy group (silica, as Si(OCH3)(OSiH3)3), at its Si–OCH3: Al(CH3CH(CH3)O)(CH3)2 + Si(OCH3)(OSiH3)3 → Al(CH3CH(CH3)O)(CH3O)(CH3) + Si(CH3)(OSiH3)3", "ωB97M-V": -26.7, "PW6B95-D3(BJ)": -30.9, "PBE0-D3(BJ)": -28.3, "r²SCAN-D4": -26.9}, {"member": "a pair of neighbouring silanols (silica, as HOSiH2OSiH2OH), at its H–OSiH2OSiH2OH: Al(CH3CH(CH3)O)(CH3)2 + HOSiH2OSiH2OH → Al(OSiH2OSiH2OH)(CH3CH(CH3)O)(CH3) + CH4", "note": "In the product the new group has bent back and binds the metal again (Al–O 1.98 Å, order 0.52), which lowers its enthalpy and entropy. A surface may not allow that, unless it's by a neighbouring group of the site itself. Its own record has other doubts.", "ωB97M-V": -232.6, "PW6B95-D3(BJ)": -237.2, "PBE0-D3(BJ)": -227.4, "r²SCAN-D4": -238.1}, {"member": "a silanol beside a fluoride (silica, as SiF(OH)(OSiH3)2), at its H–OSiF(OSiH3)2: Al(CH3CH(CH3)O)(CH3)2 + SiF(OH)(OSiH3)2 → Al(OSiF(OSiH3)2)(CH3CH(CH3)O)(CH3) + CH4", "note": "In the product the new group has bent back and binds the metal again (Al–H 2.11 Å, order 0.18), which lowers its enthalpy and entropy. A surface may not allow that, unless it's by a neighbouring group of the site itself. Its own record has other doubts.", "ωB97M-V": -180.4, "PW6B95-D3(BJ)": -190.4, "PBE0-D3(BJ)": -176.2, "r²SCAN-D4": -184.3}, {"member": "a silanol beside a methyl (a low-k SiOCH, as Si(OH)(CH3)(OSiH3)2), at its H–OSi(CH3)(OSiH3)2: Al(CH3CH(CH3)O)(CH3)2 + Si(OH)(CH3)(OSiH3)2 → Al(OSi(CH3)(OSiH3)2)(CH3CH(CH3)O)(CH3) + CH4", "note": "In the product the new group has bent back and binds the metal again (Al–H 2.09 Å, order 0.18), which lowers its enthalpy and entropy. A surface may not allow that, unless it's by a neighbouring group of the site itself. Its own record has other doubts.", "ωB97M-V": -181.9, "PW6B95-D3(BJ)": -192.0, "PBE0-D3(BJ)": -177.3, "r²SCAN-D4": -185.8}, {"member": "a silanol on nitride (silicon nitride, as Si(OH)(NH2)3), at its H–OSi(NH2)3: Al(CH3CH(CH3)O)(CH3)2 + Si(OH)(NH2)3 → Al(CH3CH(CH3)O)(OSi(NH2)3)(CH3) + CH4", "note": "In the product the new group has bent back and binds the metal again (Al–N 2.05 Å, order 0.56), which lowers its enthalpy and entropy. A surface may not allow that, unless it's by a neighbouring group of the site itself. Its own record has other doubts.", "ωB97M-V": -204.6, "PW6B95-D3(BJ)": -212.6, "PBE0-D3(BJ)": -204.5, "r²SCAN-D4": -211.3}, {"member": "a silanone, which is an Si=O (silica, as Si(O)(OSiH3)2), at its Si–O: Al(CH3CH(CH3)O)(CH3)2 + Si(O)(OSiH3)2 → Al(OSi(CH3)(OSiH3)2)(CH3CH(CH3)O)(CH3)", "note": "In the product the new group has bent back and binds the metal again (Al–H 2.09 Å, order 0.18), which lowers its enthalpy and entropy. A surface may not allow that, unless it's by a neighbouring group of the site itself.", "ωB97M-V": -371.9, "PW6B95-D3(BJ)": -375.2, "PBE0-D3(BJ)": -373.2, "r²SCAN-D4": -370.8}, {"member": "a silazane ring of two Si (silicon nitride, as cyclo[NHSiH2NHSiH2]), at its H–cyclo[NSiH2NHSiH2]: Al(CH3CH(CH3)O)(CH3)2 + cyclo[NHSiH2NHSiH2] → Al(cyclo[NSiH2NHSiH2])(CH3CH(CH3)O)(CH3) + CH4", "note": "Its own record has doubts.", "ωB97M-V": -118.1, "PW6B95-D3(BJ)": -122.3, "PBE0-D3(BJ)": -117.3, "r²SCAN-D4": -121.9}, {"member": "a silazane ring of two Si (silicon nitride, as cyclo[NHSiH2NHSiH2]), at its Si–N: Al(CH3CH(CH3)O)(CH3)2 + cyclo[NHSiH2NHSiH2] → Al(NHSiH2NHSiH2CH3)(CH3CH(CH3)O)(CH3)", "note": "In the product the new group has bent back and binds the metal again (Al–N 2.08 Å, order 0.51), which lowers its enthalpy and entropy. A surface may not allow that, unless it's by a neighbouring group of the site itself. Its own record has other doubts.", "ωB97M-V": -164.2, "PW6B95-D3(BJ)": -164.2, "PBE0-D3(BJ)": -169.2, "r²SCAN-D4": -168.9}, {"member": "a siloxane ring of four Si (silica, as cyclo[OSiH2OSiH2OSiH2OSiH2]), at its Si–O: Al(CH3CH(CH3)O)(CH3)2 + cyclo[OSiH2OSiH2OSiH2OSiH2] → Al(OSiH2OSiH2OSiH2OSiH2CH3)(CH3CH(CH3)O)(CH3)", "note": "In the product the new group has bent back and binds the metal again (Al–O 1.92 Å, order 0.53), which lowers its enthalpy and entropy. A surface may not allow that, unless it's by a neighbouring group of the site itself.", "ωB97M-V": -141.4, "PW6B95-D3(BJ)": -144.5, "PBE0-D3(BJ)": -140.5, "r²SCAN-D4": -140.0}, {"member": "a siloxane ring of three Si (silica, as cyclo[OSiH2OSiH2OSiH2]), at its Si–O: Al(CH3CH(CH3)O)(CH3)2 + cyclo[OSiH2OSiH2OSiH2] → Al(OSiH2OSiH2OSiH2CH3)(CH3CH(CH3)O)(CH3)", "note": "In the product the new group has bent back and binds the metal again (Al–O 1.94 Å, order 0.51), which lowers its enthalpy and entropy. A surface may not allow that, unless it's by a neighbouring group of the site itself.", "ωB97M-V": -131.2, "PW6B95-D3(BJ)": -130.8, "PBE0-D3(BJ)": -132.2, "r²SCAN-D4": -134.0}, {"member": "a siloxane ring of two Si (silica, as cyclo[OSiH2OSiH2]), at its Si–O: Al(CH3CH(CH3)O)(CH3)2 + cyclo[OSiH2OSiH2] → Al(OSiH2OSiH2CH3)(CH3CH(CH3)O)(CH3)", "note": "In the product the new group has bent back and binds the metal again (Al–H 2.04 Å, order 0.18), which lowers its enthalpy and entropy. A surface may not allow that, unless it's by a neighbouring group of the site itself. Its own record has other doubts.", "ωB97M-V": -194.5, "PW6B95-D3(BJ)": -197.1, "PBE0-D3(BJ)": -198.0, "r²SCAN-D4": -201.2}, {"member": "a twofold Si, which is a silylene (silica, as SiH3OSiOSiH3): Al(CH3CH(CH3)O)(CH3)2 + SiH3OSiOSiH3 → Al(Si(CH3)(OSiH3)2)(CH3CH(CH3)O)(CH3)", "note": "In the product the new group has bent back and binds the metal again (Al–H 2.27 Å, order 0.13), which lowers its enthalpy and entropy. A surface may not allow that, unless it's by a neighbouring group of the site itself. Its own record has other doubts.", "ωB97M-V": -121.9, "PW6B95-D3(BJ)": -135.9, "PBE0-D3(BJ)": -152.5, "r²SCAN-D4": -150.1}, {"member": "an amino group (silicon nitride, as Si(NH2)4), at its H–NHSi(NH2)3: Al(CH3CH(CH3)O)(CH3)2 + Si(NH2)4 → Al(NHSi(NH2)3)(CH3CH(CH3)O)(CH3) + CH4", "note": "In the product the new group has bent back and binds the metal again (Al–N 2.04 Å, order 0.55), which lowers its enthalpy and entropy. A surface may not allow that, unless it's by a neighbouring group of the site itself.", "ωB97M-V": -156.5, "PW6B95-D3(BJ)": -164.8, "PBE0-D3(BJ)": -159.0, "r²SCAN-D4": -161.6}, {"member": "an amino group (silicon nitride, as Si(NH2)4), at its Si–NH2: Al(CH3CH(CH3)O)(CH3)2 + Si(NH2)4 → Al(CH3CH(CH3)O)(CH3)(NH2) + Si(CH3)(NH2)3", "note": "The pair has a bound form at -130 kJ/mol in ωB97M-V, far under both the free reactants and the products. Unless only a cap holds that, the molecule may stay on the site instead, or react in another way.", "ωB97M-V": -19.5, "PW6B95-D3(BJ)": -20.7, "PBE0-D3(BJ)": -20.0, "r²SCAN-D4": -20.8}, {"member": "an amino group on oxide (silicon oxynitride, as Si(NH2)(OSiH3)3), at its H–NHSi(OSiH3)3: Al(CH3CH(CH3)O)(CH3)2 + Si(NH2)(OSiH3)3 → Al(NHSi(OSiH3)3)(CH3CH(CH3)O)(CH3) + CH4", "note": "In the product the new group has bent back and binds the metal again (Al–O 2.00 Å, order 0.43), which lowers its enthalpy and entropy. A surface may not allow that, unless it's by a neighbouring group of the site itself. Its own record has other doubts.", "ωB97M-V": -134.8, "PW6B95-D3(BJ)": -145.5, "PBE0-D3(BJ)": -133.2, "r²SCAN-D4": -136.5}, {"member": "an amino group on oxide (silicon oxynitride, as Si(NH2)(OSiH3)3), at its Si–NH2: Al(CH3CH(CH3)O)(CH3)2 + Si(NH2)(OSiH3)3 → Al(CH3CH(CH3)O)(CH3)(NH2) + Si(CH3)(OSiH3)3", "ωB97M-V": -30.2, "PW6B95-D3(BJ)": -33.3, "PBE0-D3(BJ)": -30.2, "r²SCAN-D4": -30.9}, {"member": "an imide bridge (silicon nitride, as SiH3NHSiH3), at its H–N(SiH3)2: Al(CH3CH(CH3)O)(CH3)2 + SiH3NHSiH3 → Al(CH3CH(CH3)O)(N(SiH3)2)(CH3) + CH4", "ωB97M-V": -110.3, "PW6B95-D3(BJ)": -114.0, "PBE0-D3(BJ)": -108.5, "r²SCAN-D4": -114.4}, {"member": "an oxygen vacancy, which is an Si–Si bond (silica, as Si(OH)3(Si(OH)3)), at its Si–Si(OH)3: Al(CH3CH(CH3)O)(CH3)2 + Si(OH)3(Si(OH)3) → Al(CH3CH(CH3)O)(Si(OH)3)(CH3) + Si(OH)3(CH3)", "note": "The pair has a bound form at -145 kJ/mol in ωB97M-V, far under both the free reactants and the products. Unless only a cap holds that, the molecule may stay on the site instead, or react in another way. Its own record has other doubts.", "ωB97M-V": -9.6, "PW6B95-D3(BJ)": -10.3, "PBE0-D3(BJ)": -11.1, "r²SCAN-D4": -8.2}, {"member": "boron's hydroxyl (silica, as B(OH)(OSiH3)2), at its H–OB(OSiH3)2: Al(CH3CH(CH3)O)(CH3)2 + B(OH)(OSiH3)2 → Al(OB(OSiH3)2)(CH3CH(CH3)O)(CH3) + CH4", "note": "In the product the new group has bent back and binds the metal again (Al–O 2.01 Å, order 0.42), which lowers its enthalpy and entropy. A surface may not allow that, unless it's by a neighbouring group of the site itself. Its own record has other doubts.", "ωB97M-V": -171.1, "PW6B95-D3(BJ)": -178.0, "PBE0-D3(BJ)": -165.9, "r²SCAN-D4": -174.9}], "agreement": {"margin": 4.0, "all methods": {"on_each_member's_sign": {"agree": 29}, "on_each_pair's_order": {"agree": 441, "disagree": 5, "too_close_to_tell": 19}}, "PW6B95-D3(BJ) against ωB97M-V": {"on_each_member's_sign": {"agree": 29, "disagree": 0, "too_close_to_tell": 2}, "on_each_pair's_order": {"agree": 447, "too_close_to_tell": 17}, "mean_difference": -5.05, "mean_absolute_difference_as_percent_of_the_mean_size": 4.3, "mean_absolute_difference_in_changes_between_members_as_percent_of_their_mean_size": 5.4}, "PBE0-D3(BJ) against ωB97M-V": {"on_each_member's_sign": {"agree": 29}, "on_each_pair's_order": {"agree": 445, "disagree": 3, "too_close_to_tell": 17}, "mean_difference": -0.706, "mean_absolute_difference_as_percent_of_the_mean_size": 2.9, "mean_absolute_difference_in_changes_between_members_as_percent_of_their_mean_size": 6.2}, "r²SCAN-D4 against ωB97M-V": {"on_each_member's_sign": {"agree": 30, "disagree": 0}, "on_each_pair's_order": {"agree": 448, "disagree": 3, "too_close_to_tell": 14}, "mean_difference": -3.33, "mean_absolute_difference_as_percent_of_the_mean_size": 3.0, "mean_absolute_difference_in_changes_between_members_as_percent_of_their_mean_size": 4.7}}}, {"quantity": "the enthalpy of the fastest path's highest saddle over the free reactants at 298 K, in kJ/mol", "methods_and_checks": ["Single points in def2-TZVPD in PySCF, on ωB97X-D3(BJ) structures (or in a few cases ωB97X-V's) that the learned potential OrbMol-v2 proposed, with harmonic thermal terms. Each is one reaction of free molecules in the gas, which was listed by rule, and the pair may react faster in another way. Against measurements on small molecules, ωB97M-V missed three of our five marks. Its reaction enthalpies are off by 7 kJ/mol on average (8%) in 27 cases with no transition metal, which passed, and by 20 (24%) in 14 with one, which missed. Its 16 rates of abstraction are off threefold on average, which passed. Its 12 other rates are off twentyfold, and their changes between like cases by 106%, which missed. The worst are its only two of transition metals: Ti(NMe2)4 with NH3 is ten million times too slow, for no known reason, and Fe(CO)4 with H2, which changes spin, 20,000 times too fast. Its 20 activation energies are off by 7 kJ/mol (42%), which missed. In that order CCSD(T), which lacks that Ti case, is off by 6%, 16%, elevenfold, eightfold and 21%. Four more cases have no calculated rate. Nearly all the rates are of silanes and germanes, and none is of Mo, W, Ru, Rh or Ir, nor of an exchange between centres, a silylation, an addition to an oxo or a transfer of O. The second reactant is a small molecule that stands for one site of a surface, and its other groups only cap the bonds that would go on into the solid. It's free in the gas, so it lacks the solid's stiffness, crowding and neighbouring sites, and a cap that bends round and binds can set a value or a trend. Each molecule is taken as a monomer, though some dimerise, as many of Al's do. No site's model was checked against a measurement on a surface. So a small difference between two sites may be chance."]}]}